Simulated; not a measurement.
{"reaction": "IrCl(CO)3 + SiHCl3 → Ir(SiCl3)(CO)3 + HCl", "what": "Silylation in the gas: the SiCl3 of SiHCl3 takes the place of Cl on Ir, and that leaves with its H.", "about": "One reaction of two uncharged molecules in the gas. The first is a precursor for atomic layer or chemical vapour deposition, a fragment of one or the product of its earlier exchanges, and the other a co-reactant, etchant, by-product or radical that it may meet. Such reactions run where doses overlap, and are only analogues of those on a surface. The reaction was listed by rule, so the same pair may react faster in another way, and its molecules may never have been made. Each is taken as a monomer, though some, such as BH3 and many of Al's, dimerise. Formulas show which atoms are joined, and no multiple bonds.", "method": {"program": "PySCF 2.15.1, in Gaussian basis sets with density fitting. Elements beyond Kr have scalar-relativistic core potentials, and lighter ones no relativity.", "search": "The learned potential OrbMol-v2 searched each molecule's shapes, conformers and spins. It sought the path from random guesses with the bonds half made, and by drawing the free molecules together, and followed each saddle down on both sides. Isomers of one complex are taken to interconvert freely.", "structures": "The lowest few forms of each molecule and the lowest path's saddles were relaxed in ωB97X-D3(BJ), in def2-TZVP with def2-SVP on C and H. So were that path's intermediates, and the reactants' complex and the deepest one where the potential binds them by over 34 kJ/mol, in one whole spin. That functional also gave the harmonic vibrations (by finite differences), the dipoles, the Mayer bond orders and the Hirshfeld charges, whose free atoms are spherical, spin-restricted Hartree–Fock ones.", "energies": "Single points on those structures in def2-TZVPD, with no counterpoise correction. ωB97M-V is the main method, and each molecule has the spin that is lowest in it. Open shells are unrestricted, and so is a singlet saddle, pair's complex or molecule with a partly filled d shell, where ωB97X-D3(BJ) finds that lower. Those states were tested for stability only in that functional, from which the others start. The d⁰ molecules of Cr, Ru and Os were tested too, unless a doubt says otherwise, but are taken as open shells only where all four functionals prefer that by 8 kJ/mol or more, since exact exchange favours it. Other singlet molecules are restricted and untested. r²SCAN has no exact exchange, and usually puts barriers too low. Spin–orbit coupling is left out, but for the levels of free O, OH and halogen atoms, which are from separate first-order PBE0 runs in our DFT code.", "CCSD(T)": "On restricted Hartree–Fock orbitals with a frozen core, in def2-TZVPP, plus MP2's change on going to def2-QZVPP. It isn't extrapolated to a complete basis. Transition metals' outer s and p shells, and the d shells of Ga to Br and In to I, are correlated in these valence bases with no counterpoise correction, which overbinds their saddles and complexes (by up to 26 kJ/mol, or 39%, in a few tests in MP2).", "thermal_terms": "Ideal gases at 1 bar, of rigid rotors with unscaled harmonic vibrations, each in one conformer. The entropy of modes under about 100 cm⁻¹ is damped by Grimme's formula. All the methods share these terms.", "rates": "Transition-state theory from the free reactants over each saddle, with Eckart's tunnelling. That is in series with their meeting, as hard spheres 5 Å across, and with the products' parting, by detailed balance with such a meeting (or for a single product, with its falling apart at kT/h). They're forward rates, in the limit of high pressure, with any complex in a steady state. An error of 10 kJ/mol changes one eightfold at 300 °C. The shared entropies' error can be tenfold too, and isn't in the spread."}, "known_errors": ["Against measurements on small molecules, ωB97M-V missed three of our five marks. Its reaction enthalpies are off by 7 kJ/mol on average (8%) in 27 cases with no transition metal, which passed, and by 20 (24%) in 14 with one, which missed. Its 16 rates of abstraction are off threefold on average, which passed. Its 12 other rates are off twentyfold, and their changes between like cases by 106%, which missed. The worst are its only two of transition metals: Ti(NMe2)4 with NH3 is ten million times too slow, for no known reason, and Fe(CO)4 with H2, which changes spin, 20,000 times too fast. Its 20 activation energies are off by 7 kJ/mol (42%), which missed. In that order CCSD(T), which lacks that Ti case, is off by 6%, 16%, elevenfold, eightfold and 21%. Four more cases have no calculated rate. Nearly all the rates are of silanes and germanes, and none is of Mo, W, Ru, Rh or Ir, nor of an exchange between centres, a silylation, an addition to an oxo or a transfer of O.", "In 47 random cases with a rate, most of them small, a separate search from other random starts gave one over ten times higher in 1 (2%), by 300,000 times, and over ten times lower in 2.", "DFT refines only the potential's lowest saddle for a stage, unless that fails. "], "molecules": {"IrCl(CO)3": {"spin": "singlet", "reacting_bonds": ["Ir–Cl 2.33 Å, order 0.75"], "charges_e": ["Ir -0.00"], "dipole_D": 2.78, "symmetry_number": 2}, "SiHCl3": {"spin": "singlet", "reacting_bonds": ["H–Si 1.47 Å, order 0.94"], "dipole_D": 0.83, "symmetry_number": 3}, "Ir(SiCl3)(CO)3": {"spin": "singlet", "reacting_bonds": ["Ir–Si 2.40 Å, order 0.79"], "charges_e": ["Ir -0.09"], "dipole_D": 4.03, "symmetry_number": 2}, "HCl": {"spin": "singlet", "reacting_bonds": ["H–Cl 1.28 Å, order 0.99"], "dipole_D": 1.26, "symmetry_number": 1}}, "reaction_enthalpy_at_298_K_kJ_mol": {"ωB97M-V": 13.8, "PW6B95-D3(BJ)": 16.6, "PBE0-D3(BJ)": 11.1, "r²SCAN-D4": 21.9, "CCSD(T)": 16.1, "range": "10.8 kJ/mol, 68% of their mean size", "signs": "agree"}, "of_which_zero_point_kJ_mol": -7.1, "reaction_entropy_at_298_K_J_mol_K": -21.3, "ωB97M-V_reaction_free_energy_at_1_bar_kJ_mol": {"100 °C": 22.4, "200 °C": 25.2, "300 °C": 28.1, "400 °C": 30.9}, "paths": [{"whole_spin": "singlet", "tries": 192, "path": "The lowest found. A lower one may exist.", "stages": [{"saddle_between": "the reactants' complex and an intermediate that of the reacting bonds has only the old Ir–Cl and the new Ir–Si, by descents in DFT", "imaginary_mode_cm-1": "104i", "enthalpy_over_the_free_reactants_at_298_K_kJ_mol": {"ωB97M-V": 37.9, "PW6B95-D3(BJ)": 45.9, "PBE0-D3(BJ)": 33.6, "r²SCAN-D4": 37.8, "range": "12.3 kJ/mol, 32% of their mean size", "signs": "agree"}, "of_which_zero_point_kJ_mol": -0.6, "entropy_at_298_K_J_mol_K": -185.1, "parting": ["Ir–Cl 2.40 Å, order 0.69", "H–Si 1.58 Å, order 0.75"], "forming": ["Ir–Si 2.57 Å, order 0.36", "H–Cl 2.74 Å, order 0.00"], "other_bonds_between_the_two": ["Ir–H 1.84 Å, order 0.20"], "charge_on_the_first_reactants_atoms_e": 0.05, "structure_Å": "Ir 0.00 0.00 0.00; C 0.41 -1.66 0.78; O 0.66 -2.67 1.26; C 1.88 0.34 -0.37; O 2.96 0.56 -0.65; C -1.87 -0.51 -0.23; O -2.95 -0.78 -0.41; Cl -0.40 1.43 -1.89; Cl -0.54 2.92 3.13; Si -0.15 1.08 2.33; H -0.33 1.60 0.85; Cl 1.70 0.60 3.03; Cl -1.56 -0.14 3.16"}, {"saddle_between": "an intermediate that of the reacting bonds has only the old Ir–Cl and the new Ir–Si and the products' complex, by descents in DFT", "imaginary_mode_cm-1": "590i", "enthalpy_over_the_free_reactants_at_298_K_kJ_mol": {"ωB97M-V": 40.7, "PW6B95-D3(BJ)": 51.3, "PBE0-D3(BJ)": 31.5, "r²SCAN-D4": 30.9, "range": "20.4 kJ/mol, 53% of their mean size", "signs": "agree"}, "of_which_zero_point_kJ_mol": -8.5, "entropy_at_298_K_J_mol_K": -172.9, "parting": ["Ir–Cl 2.58 Å, order 0.36", "H–Si 3.75 Å, order 0.00"], "forming": ["Ir–Si 2.31 Å, order 0.90", "H–Cl 1.48 Å, order 0.58"], "other_bonds_between_the_two": ["Ir–H 1.84 Å, order 0.29"], "charge_on_the_first_reactants_atoms_e": 0.06, "structure_Å": "Ir 0.00 0.00 0.00; C 0.44 -1.37 1.39; O 0.69 -2.17 2.16; C 1.69 0.80 -0.51; O 2.67 1.29 -0.81; C -1.88 -0.22 -0.40; O -2.99 -0.33 -0.64; Cl -0.57 2.12 1.36; Cl 0.13 -0.70 -3.60; Si 0.38 -1.48 -1.73; H -0.51 1.76 -0.08; Cl -0.86 -3.11 -1.62; Cl 2.29 -2.23 -1.68"}], "lowest_complexes_found": [{"what": "an intermediate that of the reacting bonds has only the old Ir–Cl and the new Ir–Si", "enthalpy_over_the_free_reactants_at_298_K_kJ_mol": {"ωB97M-V": -85.9, "PW6B95-D3(BJ)": -61.5, "PBE0-D3(BJ)": -75.8, "r²SCAN-D4": -67.1, "range": "24.4 kJ/mol, 34% of their mean size", "signs": "agree"}, "entropy_at_298_K_J_mol_K": -172.6, "parting": ["Ir–Cl 2.43 Å, order 0.65", "H–Si 2.70 Å, order 0.05"], "forming": ["Ir–Si 2.34 Å, order 0.80", "H–Cl 2.92 Å, order 0.00"], "other_bonds_between_the_two": ["Ir–H 1.61 Å, order 0.78", "Cl–Si 4.76 Å, order 0.13"], "charge_on_the_first_reactants_atoms_e": 0.18}]}], "rates": {"°C": [100, 200, 300, 400], "log10_rate_constant_cm3_per_molecule_and_s": {"ωB97M-V": [-21.7, -20.4, -19.6, -19.0], "PW6B95-D3(BJ)": [-22.9, -21.4, -20.4, -19.7], "PBE0-D3(BJ)": [-20.9, -19.9, -19.1, -18.6], "r²SCAN-D4": [-21.5, -20.3, -19.5, -18.9], "range": [2.0, 1.5, 1.3, 1.1]}, "ωB97M-V_log10_chance_per_collision": [-12.0, -10.8, -10.1, -9.5], "ωB97M-V_limited_at_300_°C_by": "a saddle", "ωB97M-V_tunnelling_factor_at_the_highest_saddle": [1.3, 1.2, 1.1, 1.1]}, "run_times": ["search over shapes, conformers and spins, with the learned potential OrbMol-v2, 4 runs (2 to 11 atoms): 10 to 39 s each on 4 vCPUs (AMD EPYC).", "ωB97X-D3(BJ) relaxations and vibrations, and single points in four functionals, in PySCF, 2 runs (8 to 11 atoms): 1,240 to 3,676 s each on 16 vCPUs (Intel Xeon).", "ωB97X-D3(BJ) relaxations and vibrations, and single points in four functionals, in PySCF (5 atoms): 83 s on 8 vCPUs (Intel Xeon).", "ωB97X-D3(BJ) relaxations and vibrations, and single points in four functionals, in PySCF (2 atoms): 8 s on 4 vCPUs (AMD EPYC).", "search for a reaction's path, with the learned potential OrbMol-v2, 2 runs (13 atoms): 433 to 649 s each on 16 vCPUs (AMD EPYC).", "ωB97X-D3(BJ) saddle search and vibrations, and single points in four functionals, in PySCF, 2 runs (13 atoms): 3,318 to 4,609 s each on 16 vCPUs (AMD EPYC).", "ωB97X-D3(BJ) relaxation of a complex, its vibrations, and single points in four functionals, in PySCF (13 atoms): 2,373 s on 16 vCPUs (AMD EPYC).", "CCSD(T) in a triple-zeta basis, and MP2 in that and a quadruple-zeta one, in PySCF (8 atoms): 1,254 s on 16 vCPUs (AMD EPYC).", "CCSD(T) in a triple-zeta basis, and MP2 in that and a quadruple-zeta one, in PySCF, 2 runs (2 to 5 atoms): 4 to 143 s each on 4 vCPUs (AMD EPYC).", "CCSD(T) in a triple-zeta basis, and MP2 in that and a quadruple-zeta one, in PySCF (11 atoms): 5,229 s on 32 vCPUs (AMD EPYC)."]}